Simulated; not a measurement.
{"material": "Pbam PbZrO₃(100) on P2₁3 RuSi(110)", "family": "junctions of semiconductors and insulators", "design": {"substrate": "RuSi", "film": "PbZrO3", "fit": 1}, "method": "One abrupt interface between two stoichiometric slabs in vacuum, at 0 K, with the film strained to the substrate. Indices are on the axes of each space group's standard setting. Each crystal was relaxed beforehand in r²SCAN+rVV10 in VASP. The learned potential PET-MAD ranked its faces and endings, and with D3 chose the arrangement, and but for magnetic metals and some other magnets set the film's thinning and inner displacements and each slab's far face, which DFT holds as they are. r²SCAN+rVV10 in our DFT code (PAW, 480 eV, dipole correction) relaxed up to 6 Å on each side of the interface, and the same atoms of each slab alone, for up to three pairs of endings. The values are those of the pair with the highest work of separation less the cost of its two cuts, which is the potential's less what the bare slabs gain in DFT. Band edges are those of the unstrained bulk crystals in HSE06, plus any spin–orbit shift from r²SCAN in VASP, lined up by the atoms' potentials in each slab's middle, and followed to the interface along any field there.", "check_against_measurements": {"summary": "The valence offsets were compared with published measurements on 103 pairs, whatever face was measured, and the conduction offsets on 40, many of them derived from measured gaps. They were 0.91 and 0.93 eV off (root mean square). Half of the valence offsets were within 0.38 eV, but 19 missed by over 1 eV, and the worst by 3.9 eV. Sorted afterwards, those with a face that is said to be made neutral by a partly filled plane, or with a warning of a field, did no better than predicting no change, and those with a gap of over 6 eV were about 1.2 eV off. The work and the dipole are unchecked. About a fifth of the library was added after this comparison: most of its magnets, ordered alloys and semimetals, every crystal of over 24 atoms, and those with Pr, Nd or a noble gas.", "properties": {"valence offset": {"bar": "missed, with a mean error in a change of 0.92 eV, against a bar of 0.35 and 1.76 for predicting no change", "least_change_taken_as_resolved": "0.95 eV"}, "conduction offset": {"bar": "missed, with a mean error in a change of 0.70 eV, against a bar of 0.35 and 1.42 for predicting no change", "least_change_taken_as_resolved": "0.95 eV"}}}, "known_limit": "An outer plane is only partly filled on PbZrO₃(100) (which keeps PbZr₂O₂ of a plane of Pb₂Zr₄O₂). Such a face's bare levels may be far from a real surface's, and so may the line-up where the crystals hardly bond. The comparison with measurements didn't count these among its partly filled polar planes.", "warnings": ["Only those faces of PbZrO₃ that have small cells were tried, so it may have one of lower energy.", "Nothing tests whether the two crystals would react, or whether this interface could be grown. Other faces, endings or oxygen contents can give very different values."], "caution": "Some of these results are doubtful; see the notes after them.", "substrate": {"formula": "RuSi", "space_group": "P2_13", "lattice_lengths_A": [4.701, 4.701, 4.701], "face": "(110)", "cells_in_the_ending": 1, "outer_planes_before_relaxing": "Si, RuSi at 0.6 Å, Ru₂ at 1.4 Å, RuSi at 2.2 Å", "hse06_gap_eV": 0.7, "r2scan_rvv10_gap_without_spin_orbit_coupling_eV": 0.3, "spin_orbit_coupling_included": true, "bare_ionisation_energy_eV": 5.49, "bare_electron_affinity_eV": 4.79}, "film": {"formula": "PbZrO3", "space_group": "Pbam", "lattice_lengths_A": [5.88, 11.804, 8.193], "face": "(100)", "cells_in_the_ending": 1, "outer_planes_before_relaxing": "PbO₂, PbZr₂ at 0.4 Å, O₆ at 1.7 Å, O₂ at 1.9 Å", "note": "The lattice lengths are the unstrained crystal's, and the bare levels the strained film's.", "hse06_gap_eV": 3.53, "r2scan_rvv10_gap_without_spin_orbit_coupling_eV": 3.12, "spin_orbit_coupling_included": true, "bare_ionisation_energy_eV": 5.48, "bare_electron_affinity_eV": 1.95}, "fit": "1 cell of PbZrO₃(100) on 3 of RuSi(110), with [001] along [1-11], in 93.8 Å² and 308 atoms; the film is strained by −0.6% and −2.5% in the plane and +1.6% along its normal", "values": {"valence_offset_eV": -1.1, "conduction_offset_eV": 1.74, "work_of_separation_J_per_m2": 1.03, "shortest_distance_across_A": 1.73, "interface_dipole_eV": -1.11, "alignment": "straddling (type I), with the lower conduction edge in RuSi and the higher valence edge in RuSi"}, "standard_errors": {}, "definitions": {"valence_offset_eV": "The film's valence edge less the substrate's.", "conduction_offset_eV": "The film's conduction edge less the substrate's.", "work_of_separation_J_per_m2": "The energy to part the interface into two relaxed slabs, with the film still strained.", "shortest_distance_across_A": "The shortest distance between an atom of the substrate and one of the film.", "interface_dipole_eV": "How far joining raises the film's levels against the substrate's, from where a common vacuum level puts them."}, "search": ["the learned potential PET-MAD, with D3's dispersion, relaxed 32 placings of 2 pairs of endings, and has a work of separation of 1.15 J/m² for this one", "RuSi ends, before relaxing and in one cell of its face, in Si, RuSi at 0.6 Å, Ru₂ at 1.4 Å, RuSi at 2.2 Å", "PbZrO₃ ends, before relaxing and in one cell of its face, in PbO₂, PbZr₂ at 0.4 Å, O₆ at 1.7 Å, O₂ at 1.9 Å"], "other_endings": ["in the same DFT with PbZrO₃ ending in O₂, Pb₂Zr₂ at 0.4 Å, O₆ at 1.7 Å, O₂ at 1.9 Å, which ranks 0.10 J/m² behind: valence offset −0.94 eV, conduction offset +1.90 eV, dipole −1.01 eV and work of separation 0.97 J/m² (its joined cell's furthest atom, of Pb, moved 1.66 Å; less sure, for next to no gap in the joined cell, states deep in a bare slab's gap, a rearranged joined cell and a rearranged bare slab)"], "bonding": "shortest distance across 1.73 Å (O–Si, the film's atom first); contacts within 1.17 times their covalent radii and 0.7 Å of both atoms' shortest: O–Si 1.1 per nm² at 1.73 Å, O–Ru 2.1 per nm² at 2.15–2.25 Å, Pb–Ru 3.2 per nm² at 2.87–3.00 Å, Zr–Si 1.1 per nm² at 3.06 Å, Zr–Ru 2.1 per nm² at 3.17–3.35 Å", "structure": {"cell_A": [[4.701, 6.648, 0.0], [-9.402, 6.648, 0.0], [0.0, 0.0, 60.48]], "symbols": "Si Ru Si Ru Ru Ru Si Si Si Ru Si Ru Ru Ru Si Si Si Ru Si Ru Ru Ru Si Si Si Ru Si Ru Ru Ru Si Si Si Ru Si Ru Ru Ru Si Si Si Ru Si Ru Ru Ru Si Si Si Ru Si Ru Ru Ru Si Si Si Ru Si Ru Ru Ru Si Si Si Ru Si Ru Ru Ru Si Si Si Ru Si Ru Ru Ru Si Si Si Ru Si Ru Ru Ru Si Si Si Ru Si Ru Ru Ru Si Si Si Ru Si Ru Ru Ru Si Si Si Ru Si Ru Ru Ru Si Si Si Ru Si Ru Ru Ru Si Si Si Ru Si Ru Ru Ru Si Si Si Ru Si Ru Ru Ru Si Si Si Ru Si Ru Ru Ru Si Si Si Ru Si Ru Ru Ru Si Si Si Ru Si Ru Ru Ru Si Si Si Ru Si Ru Ru Ru Si Si O Pb O Zr Zr Pb O O O O O O O O O Pb Pb O Zr Zr Zr Zr O Pb Pb O O O O O O O O O O Pb Pb O Zr Zr Zr Zr O Pb Pb O O O O O O O O O O Pb Pb O Zr Zr Zr Zr O Pb Pb O O O O O O O O O O Pb Pb O Zr Zr Zr Zr O Pb Pb O O O O O O O O O O Pb Pb O Zr Zr Zr Zr O Pb Pb O O O O O O O O O O Pb Pb O Zr Zr Zr Zr O Pb Pb O O O O O O O O O Pb Zr Zr O Pb O", "substrate_atoms": 168, "positions_from_the_learned_potential_A": [[-1.86, 9.88, 7.64], [-4.18, 9.28, 8.17], [-2.81, 7.29, 8.32], [-5.18, 6.75, 8.91], [-2.8, 11.65, 9.04], [-1.78, 9.07, 9.85], [-5.09, 4.45, 9.58], [-4.26, 8.38, 10.38], [-6.61, 6.61, 10.83], [-4.16, 12.5, 11.43], [-2.75, 10.6, 11.42], [-0.56, 9.98, 12.24], [-2.9, 8.31, 12.31], [-6.49, 5.78, 13.09], [-0.41, 7.73, 13.09], [-4.29, 11.63, 13.67], [-1.94, 9.97, 14.16], [-4.14, 9.17, 14.75], [-2.76, 7.23, 14.75], [-0.56, 6.65, 15.55], [-2.92, 11.63, 15.61], [-1.79, 9.11, 16.41], [-5.11, 4.4, 16.41], [-4.29, 8.31, 16.99], [-1.94, 6.65, 17.49], [-4.14, 12.5, 18.07], [-2.76, 10.56, 18.07], [-0.56, 9.97, 18.87], [-2.92, 8.31, 18.94], [-6.49, 5.78, 19.73], [-0.41, 7.73, 19.73], [-4.29, 11.63, 20.32], [-1.94, 9.97, 20.81], [-4.14, 9.17, 21.4], [-2.76, 7.23, 21.4], [-0.56, 6.65, 22.19], [-2.92, 11.63, 22.26], [-1.79, 9.11, 23.06], [-5.11, 4.4, 23.06], [-4.29, 8.31, 23.64], [-1.94, 6.65, 24.14], [-4.14, 12.5, 24.72], [-2.76, 10.56, 24.72], [-0.55, 9.98, 25.49], [-2.9, 8.31, 25.58], [-6.49, 5.76, 26.35], [-0.4, 7.71, 26.38], [-4.28, 11.66, 26.96], [-1.92, 9.92, 27.44], [-4.14, 9.23, 27.96], [-2.77, 7.21, 28.17], [-0.53, 6.74, 28.94], [-2.83, 11.57, 28.89], [-1.84, 9.08, 29.69], [-5.17, 4.37, 29.49], [-4.24, 8.4, 30.18], [-6.56, 9.88, 7.64], [0.52, 2.63, 8.17], [-7.51, 7.29, 8.32], [4.22, 6.75, 8.91], [1.9, 5.0, 9.04], [-6.48, 9.07, 9.85], [-5.09, 11.1, 9.58], [0.44, 1.73, 10.38], [2.79, 6.61, 10.83], [0.54, 5.86, 11.43], [1.96, 3.95, 11.42], [-5.26, 9.98, 12.24], [-7.6, 8.31, 12.31], [2.92, 5.78, 13.09], [-5.11, 7.73, 13.09], [0.41, 4.99, 13.67], [-6.64, 9.97, 14.16], [0.56, 2.53, 14.75], [-7.46, 7.23, 14.75], [-5.27, 6.65, 15.55], [1.79, 4.99, 15.61], [-6.49, 9.11, 16.41], [-5.11, 11.05, 16.41], [0.41, 1.66, 16.99], [-6.64, 6.65, 17.49], [0.56, 5.85, 18.07], [1.94, 3.91, 18.07], [-5.27, 9.97, 18.87], [-7.62, 8.31, 18.94], [2.92, 5.78, 19.73], [-5.11, 7.73, 19.73], [0.41, 4.99, 20.32], [-6.64, 9.97, 20.81], [0.56, 2.53, 21.4], [-7.46, 7.23, 21.4], [-5.27, 6.65, 22.19], [1.79, 4.99, 22.26], [-6.49, 9.11, 23.06], [-5.11, 11.05, 23.06], [0.41, 1.66, 23.64], [-6.64, 6.65, 24.14], [0.56, 5.85, 24.72], [1.94, 3.91, 24.72], [-5.26, 9.96, 25.5], [-7.62, 8.3, 25.58], [2.86, 5.75, 26.4], [-5.1, 7.69, 26.38], [0.49, 5.04, 26.96], [-6.65, 9.97, 27.44], [0.52, 2.58, 27.97], [-7.42, 7.2, 28.05], [-5.18, 6.67, 28.77], [1.82, 4.93, 29.02], [-6.54, 9.0, 29.61], [-5.12, 10.98, 29.47], [0.65, 1.49, 30.06], [-1.86, 3.23, 7.64], [0.52, 9.28, 8.17], [1.89, 7.29, 8.32], [-0.48, 6.75, 8.91], [-2.8, 5.0, 9.04], [-1.78, 2.42, 9.85], [-0.39, 4.45, 9.58], [0.44, 8.38, 10.38], [-1.91, 6.61, 10.83], [-4.16, 5.86, 11.43], [-2.75, 3.95, 11.42], [-0.56, 3.34, 12.24], [1.8, 8.31, 12.31], [-1.79, 5.78, 13.09], [-0.41, 1.08, 13.09], [-4.29, 4.99, 13.67], [-1.94, 3.32, 14.16], [0.56, 9.17, 14.75], [1.94, 7.23, 14.75], [4.14, 6.65, 15.55], [-2.92, 4.99, 15.61], [-1.79, 2.46, 16.41], [-0.41, 4.4, 16.41], [0.41, 8.31, 16.99], [2.76, 6.65, 17.49], [-4.14, 5.85, 18.07], [-2.76, 3.91, 18.07], [-0.56, 3.32, 18.87], [1.79, 8.31, 18.94], [-1.79, 5.78, 19.73], [-0.41, 1.08, 19.73], [-4.29, 4.99, 20.32], [-1.94, 3.32, 20.81], [0.56, 9.17, 21.4], [1.94, 7.23, 21.4], [4.14, 6.65, 22.19], [-2.92, 4.99, 22.26], [-1.79, 2.46, 23.06], [-0.41, 4.4, 23.06], [0.41, 8.31, 23.64], [2.76, 6.65, 24.14], [-4.14, 5.85, 24.72], [-2.76, 3.91, 24.72], [-0.56, 3.33, 25.48], [1.79, 8.3, 25.56], [-1.75, 5.79, 26.42], [-0.43, 1.04, 26.36], [-4.26, 5.03, 26.96], [-1.95, 3.26, 27.38], [0.58, 9.2, 27.95], [1.93, 7.2, 28.25], [4.23, 6.63, 28.74], [-2.9, 4.91, 28.88], [-1.84, 2.36, 29.66], [-0.58, 4.4, 29.2], [0.57, 8.73, 30.23], [-7.55, 6.87, 52.84], [-0.66, 1.99, 52.12], [-5.1, 10.12, 52.76], [-6.29, 8.46, 52.22], [-3.93, 11.81, 52.22], [-2.55, 8.32, 51.9], [-5.04, 7.59, 51.09], [-2.7, 10.92, 51.08], [-0.68, 8.86, 50.72], [-2.43, 6.38, 50.72], [4.31, 6.12, 50.99], [1.82, 2.59, 50.98], [2.34, 8.12, 50.8], [-0.73, 3.77, 50.8], [-5.02, 5.08, 49.42], [-0.54, 6.91, 49.51], [-2.71, 3.46, 49.69], [-3.12, 8.72, 49.44], [3.1, 6.8, 49.42], [0.77, 3.5, 49.42], [-1.55, 10.16, 49.37], [-3.94, 6.77, 49.37], [1.66, 5.35, 49.35], [-7.41, 6.77, 49.14], [-4.98, 10.05, 49.05], [-0.04, 1.56, 48.97], [-2.89, 11.22, 48.12], [-5.39, 7.67, 48.12], [2.04, 3.02, 47.81], [3.98, 5.76, 47.81], [-2.68, 6.23, 47.83], [-0.62, 9.15, 47.83], [-0.61, 4.07, 47.87], [2.12, 7.91, 47.87], [-7.77, 7.03, 46.72], [1.94, 5.14, 46.7], [-0.46, 1.87, 46.67], [-4.83, 9.94, 46.58], [-1.61, 5.17, 46.47], [0.74, 8.49, 46.47], [-6.31, 8.49, 46.37], [-3.96, 11.81, 46.37], [-0.13, 6.61, 46.25], [-5.17, 5.2, 46.17], [-2.76, 8.47, 46.13], [-3.07, 3.7, 46.11], [-5.18, 7.38, 45.09], [-2.53, 11.13, 45.09], [-0.64, 9.01, 44.92], [-2.56, 6.3, 44.93], [-5.24, 12.49, 44.93], [-7.37, 9.47, 44.92], [1.97, 7.94, 44.75], [-0.68, 4.19, 44.76], [-4.84, 4.96, 43.73], [-0.44, 6.85, 43.72], [-2.74, 3.47, 43.68], [-3.08, 8.7, 43.59], [3.11, 6.82, 43.48], [0.76, 3.5, 43.48], [-1.59, 10.14, 43.38], [-3.94, 6.82, 43.38], [1.62, 5.38, 43.27], [-7.44, 6.79, 43.18], [-5.15, 10.17, 43.14], [-0.14, 1.64, 43.12], [-2.73, 11.25, 42.1], [-5.38, 7.51, 42.1], [-7.26, 9.63, 41.93], [-5.34, 12.33, 41.94], [-2.67, 6.14, 41.94], [-0.53, 9.16, 41.94], [-0.47, 4.06, 41.77], [2.17, 7.8, 41.77], [-7.77, 7.03, 40.75], [1.94, 5.14, 40.73], [-0.46, 1.87, 40.69], [-4.83, 9.94, 40.6], [-1.61, 5.17, 40.49], [0.74, 8.49, 40.49], [-6.31, 8.49, 40.39], [-3.96, 11.81, 40.39], [-0.13, 6.61, 40.28], [-5.17, 5.2, 40.19], [-2.76, 8.47, 40.15], [-3.07, 3.7, 40.14], [-5.18, 7.38, 39.11], [-2.53, 11.13, 39.11], [-0.64, 9.01, 38.95], [-2.56, 6.3, 38.95], [-5.24, 12.49, 38.95], [-7.37, 9.47, 38.95], [1.97, 7.94, 38.77], [-0.68, 4.19, 38.78], [-4.84, 4.96, 37.76], [-0.44, 6.85, 37.74], [-2.74, 3.47, 37.7], [-3.08, 8.7, 37.61], [3.11, 6.82, 37.5], [0.76, 3.5, 37.5], [-1.59, 10.14, 37.4], [-3.94, 6.82, 37.4], [1.62, 5.38, 37.3], [-7.48, 6.87, 37.15], [-5.12, 10.26, 37.16], [-0.15, 1.64, 37.2], [-2.8, 11.25, 36.18], [-5.25, 7.32, 35.89], [-7.15, 9.46, 36.12], [-5.32, 12.37, 35.97], [-2.65, 5.97, 36.12], [-0.65, 9.31, 35.76], [-0.33, 4.01, 35.74], [2.14, 7.8, 35.86], [-7.83, 7.08, 34.85], [1.77, 5.31, 34.86], [-0.6, 1.9, 34.74], [-4.85, 9.98, 34.57], [-1.62, 5.2, 34.56], [0.74, 8.48, 34.41], [-6.29, 8.51, 34.44], [-3.94, 11.85, 34.42], [-0.15, 6.64, 34.89], [-4.94, 5.42, 34.24], [-2.5, 8.84, 34.1], [-2.8, 3.53, 34.31], [-5.66, 7.21, 32.97], [-2.35, 11.19, 33.32], [-0.58, 8.51, 32.79], [-2.71, 6.4, 33.21], [-4.89, 12.6, 32.74], [1.88, 2.93, 33.18], [2.06, 7.48, 33.08], [-0.47, 4.77, 32.75], [-1.37, 6.74, 31.56], [3.11, 6.8, 31.65], [0.87, 3.74, 31.79], [1.86, 5.34, 31.1], [-6.99, 6.16, 31.49], [-0.39, 2.03, 31.34]], "relaxed_positions_A": [[-1.86, 9.88, 7.64], [-4.18, 9.28, 8.17], [-2.81, 7.29, 8.32], [-5.18, 6.75, 8.91], [-2.8, 11.65, 9.04], [-1.78, 9.07, 9.85], [-5.09, 4.45, 9.58], [-4.26, 8.38, 10.38], [-6.61, 6.61, 10.83], [-4.16, 12.5, 11.43], [-2.75, 10.6, 11.42], [-0.56, 9.98, 12.24], [-2.9, 8.31, 12.31], [-6.49, 5.78, 13.09], [-0.41, 7.73, 13.09], [-4.29, 11.63, 13.67], [-1.94, 9.97, 14.16], [-4.14, 9.17, 14.75], [-2.76, 7.23, 14.75], [-0.56, 6.65, 15.55], [-2.92, 11.63, 15.61], [-1.79, 9.11, 16.41], [-5.11, 4.4, 16.41], [-4.29, 8.31, 16.99], [-1.94, 6.65, 17.49], [-4.14, 12.5, 18.07], [-2.76, 10.56, 18.07], [-0.56, 9.97, 18.87], [-2.92, 8.31, 18.94], [-6.49, 5.78, 19.73], [-0.41, 7.73, 19.73], [-4.29, 11.63, 20.32], [-1.94, 9.97, 20.81], [-4.14, 9.17, 21.4], [-2.76, 7.23, 21.4], [-0.56, 6.65, 22.19], [-2.92, 11.63, 22.26], [-1.79, 9.11, 23.06], [-5.11, 4.4, 23.06], [-4.29, 8.31, 23.64], [-1.94, 6.65, 24.14], [-4.14, 12.5, 24.72], [-2.76, 10.56, 24.72], [-0.55, 9.97, 25.5], [-2.9, 8.31, 25.55], [-6.49, 5.77, 26.34], [-0.4, 7.68, 26.38], [-4.28, 11.65, 26.99], [-1.89, 9.95, 27.46], [-4.1, 9.21, 27.95], [-2.78, 7.19, 28.18], [-0.56, 6.68, 28.83], [-2.84, 11.59, 28.9], [-1.78, 9.07, 29.65], [-5.23, 4.47, 29.59], [-4.2, 8.39, 30.21], [-6.56, 9.88, 7.64], [0.52, 2.63, 8.17], [-7.51, 7.29, 8.32], [4.22, 6.75, 8.91], [1.9, 5.0, 9.04], [-6.48, 9.07, 9.85], [-5.09, 11.1, 9.58], [0.44, 1.73, 10.38], [2.79, 6.61, 10.83], [0.54, 5.86, 11.43], [1.96, 3.95, 11.42], [-5.26, 9.98, 12.24], [-7.6, 8.31, 12.31], [2.92, 5.78, 13.09], [-5.11, 7.73, 13.09], [0.41, 4.99, 13.67], [-6.64, 9.97, 14.16], [0.56, 2.53, 14.75], [-7.46, 7.23, 14.75], [-5.27, 6.65, 15.55], [1.79, 4.99, 15.61], [-6.49, 9.11, 16.41], [-5.11, 11.05, 16.41], [0.41, 1.66, 16.99], [-6.64, 6.65, 17.49], [0.56, 5.85, 18.07], [1.94, 3.91, 18.07], [-5.27, 9.97, 18.87], [-7.62, 8.31, 18.94], [2.92, 5.78, 19.73], [-5.11, 7.73, 19.73], [0.41, 4.99, 20.32], [-6.64, 9.97, 20.81], [0.56, 2.53, 21.4], [-7.46, 7.23, 21.4], [-5.27, 6.65, 22.19], [1.79, 4.99, 22.26], [-6.49, 9.11, 23.06], [-5.11, 11.05, 23.06], [0.41, 1.66, 23.64], [-6.64, 6.65, 24.14], [0.56, 5.85, 24.72], [1.94, 3.91, 24.72], [-5.27, 9.98, 25.5], [-7.61, 8.31, 25.57], [2.88, 5.77, 26.39], [-5.09, 7.7, 26.38], [0.47, 5.01, 26.98], [-6.63, 9.99, 27.46], [0.53, 2.56, 27.97], [-7.41, 7.2, 28.07], [-5.15, 6.68, 28.73], [1.81, 4.95, 29.0], [-6.48, 9.02, 29.6], [-5.1, 10.96, 29.57], [0.71, 1.5, 30.11], [-1.86, 3.23, 7.64], [0.52, 9.28, 8.17], [1.89, 7.29, 8.32], [-0.48, 6.75, 8.91], [-2.8, 5.0, 9.04], [-1.78, 2.42, 9.85], [-0.39, 4.45, 9.58], [0.44, 8.38, 10.38], [-1.91, 6.61, 10.83], [-4.16, 5.86, 11.43], [-2.75, 3.95, 11.42], [-0.56, 3.34, 12.24], [1.8, 8.31, 12.31], [-1.79, 5.78, 13.09], [-0.41, 1.08, 13.09], [-4.29, 4.99, 13.67], [-1.94, 3.32, 14.16], [0.56, 9.17, 14.75], [1.94, 7.23, 14.75], [4.14, 6.65, 15.55], [-2.92, 4.99, 15.61], [-1.79, 2.46, 16.41], [-0.41, 4.4, 16.41], [0.41, 8.31, 16.99], [2.76, 6.65, 17.49], [-4.14, 5.85, 18.07], [-2.76, 3.91, 18.07], [-0.56, 3.32, 18.87], [1.79, 8.31, 18.94], [-1.79, 5.78, 19.73], [-0.41, 1.08, 19.73], [-4.29, 4.99, 20.32], [-1.94, 3.32, 20.81], [0.56, 9.17, 21.4], [1.94, 7.23, 21.4], [4.14, 6.65, 22.19], [-2.92, 4.99, 22.26], [-1.79, 2.46, 23.06], [-0.41, 4.4, 23.06], [0.41, 8.31, 23.64], [2.76, 6.65, 24.14], [-4.14, 5.85, 24.72], [-2.76, 3.91, 24.72], [-0.56, 3.33, 25.49], [1.8, 8.3, 25.55], [-1.79, 5.78, 26.39], [-0.41, 1.04, 26.39], [-4.28, 5.01, 26.98], [-1.96, 3.25, 27.39], [0.57, 9.15, 27.95], [1.93, 7.19, 28.22], [4.25, 6.62, 28.76], [-2.93, 4.87, 28.89], [-1.82, 2.34, 29.64], [-0.59, 4.39, 29.25], [0.65, 9.16, 30.33], [-7.55, 6.92, 52.88], [-0.66, 2.04, 52.16], [-5.1, 10.18, 52.81], [-6.29, 8.51, 52.26], [-3.92, 11.86, 52.26], [-2.54, 8.37, 51.94], [-5.03, 7.64, 51.13], [-2.69, 10.97, 51.13], [-0.68, 8.91, 50.77], [-2.43, 6.43, 50.77], [4.31, 6.17, 51.04], [1.83, 2.64, 51.03], [2.35, 8.18, 50.84], [-0.72, 3.82, 50.85], [-5.01, 5.13, 49.47], [-0.54, 6.96, 49.56], [-2.71, 3.51, 49.74], [-3.11, 8.78, 49.49], [3.11, 6.86, 49.46], [0.77, 3.55, 49.47], [-1.54, 10.21, 49.42], [-3.94, 6.82, 49.42], [1.66, 5.4, 49.39], [-7.4, 6.82, 49.18], [-4.97, 10.1, 49.09], [-0.04, 1.62, 49.02], [-2.88, 11.27, 48.17], [-5.39, 7.72, 48.17], [2.04, 3.07, 47.85], [3.98, 5.81, 47.86], [-2.68, 6.28, 47.88], [-0.61, 9.2, 47.88], [-0.6, 4.12, 47.92], [2.12, 7.96, 47.92], [-7.77, 7.08, 46.77], [1.95, 5.19, 46.75], [-0.46, 1.92, 46.71], [-4.83, 9.99, 46.62], [-1.6, 5.22, 46.51], [0.74, 8.54, 46.51], [-6.31, 8.54, 46.42], [-3.96, 11.86, 46.41], [-0.12, 6.67, 46.3], [-5.16, 5.25, 46.21], [-2.75, 8.52, 46.18], [-3.06, 3.75, 46.16], [-5.17, 7.43, 45.14], [-2.52, 11.18, 45.14], [-0.64, 9.06, 44.97], [-2.56, 6.36, 44.98], [-5.23, 12.55, 44.97], [-7.37, 9.52, 44.97], [1.97, 7.99, 44.8], [-0.67, 4.24, 44.8], [-4.84, 5.01, 43.78], [-0.44, 6.9, 43.76], [-2.73, 3.52, 43.72], [-3.07, 8.75, 43.64], [3.11, 6.87, 43.52], [0.76, 3.55, 43.53], [-1.59, 10.19, 43.43], [-3.94, 6.87, 43.42], [1.63, 5.43, 43.32], [-7.44, 6.84, 43.23], [-5.14, 10.22, 43.19], [-0.14, 1.69, 43.17], [-2.73, 11.31, 42.15], [-5.37, 7.56, 42.15], [-7.26, 9.68, 41.98], [-5.34, 12.39, 41.98], [-2.66, 6.19, 41.99], [-0.53, 9.22, 41.98], [-0.47, 4.11, 41.81], [2.18, 7.85, 41.81], [-7.77, 7.08, 40.79], [1.95, 5.19, 40.77], [-0.46, 1.92, 40.74], [-4.83, 9.99, 40.65], [-1.6, 5.22, 40.54], [0.74, 8.54, 40.54], [-6.31, 8.54, 40.44], [-3.96, 11.86, 40.44], [-0.12, 6.67, 40.32], [-5.16, 5.25, 40.24], [-2.75, 8.52, 40.2], [-3.06, 3.75, 40.18], [-5.17, 7.43, 39.16], [-2.52, 11.18, 39.16], [-0.64, 9.06, 38.99], [-2.56, 6.36, 39.0], [-5.23, 12.55, 39.0], [-7.37, 9.52, 38.99], [1.97, 7.99, 38.82], [-0.67, 4.24, 38.83], [-4.84, 5.01, 37.8], [-0.44, 6.9, 37.79], [-2.73, 3.52, 37.75], [-3.07, 8.75, 37.66], [3.11, 6.87, 37.55], [0.76, 3.55, 37.55], [-1.59, 10.19, 37.45], [-3.94, 6.87, 37.45], [1.63, 5.43, 37.34], [-7.47, 6.92, 37.22], [-5.17, 10.29, 37.28], [-0.14, 1.69, 37.22], [-2.75, 11.32, 36.2], [-5.28, 7.35, 35.95], [-7.14, 9.53, 36.16], [-5.33, 12.37, 36.04], [-2.65, 6.08, 36.12], [-0.61, 9.37, 35.83], [-0.31, 4.08, 35.76], [2.17, 7.83, 35.89], [-7.87, 7.13, 34.93], [1.76, 5.35, 34.92], [-0.53, 1.94, 34.79], [-4.84, 9.99, 34.58], [-1.61, 5.26, 34.58], [0.78, 8.55, 34.49], [-6.3, 8.54, 34.48], [-3.96, 11.86, 34.52], [-0.14, 6.7, 34.9], [-5.0, 5.4, 34.34], [-2.5, 8.79, 34.22], [-2.82, 3.62, 34.34], [-5.74, 7.17, 33.02], [-2.34, 11.24, 33.38], [-0.57, 8.62, 32.89], [-2.61, 6.52, 33.18], [-4.79, 12.67, 32.75], [1.84, 2.96, 33.26], [2.06, 7.53, 33.11], [-0.45, 4.84, 32.76], [-1.21, 6.9, 31.61], [3.16, 6.86, 31.73], [0.91, 3.82, 31.85], [1.89, 5.41, 31.1], [-7.09, 6.07, 31.64], [-0.36, 2.09, 31.33]], "largest_force_eV_per_A": 0.072}, "notes_on_the_results": {"warnings": ["Alone, the slab of RuSi has states deep in its gap, as a face that isn't fully reconstructed does. Its bare levels, the dipole and the work may therefore be far from a real surface's.", "The joined cell has next to no gap in r²SCAN, so the offsets depend on how the states there are filled."]}, "run_times": ["structure search with the learned potential PET-MAD and D3 (308 atoms): 1,577 s on 16 vCPUs (AMD EPYC).", "r²SCAN+rVV10 potentials and edges of a bulk crystal in our DFT code, 2 runs (8 to 40 atoms): 6 to 16 s each on 16 vCPUs (AMD EPYC, Intel Xeon).", "HSE06 band edges of a bulk crystal in our DFT code (8 atoms): 9 s on 16 vCPUs (AMD EPYC).", "HSE06 band edges of a bulk crystal in our DFT code (40 atoms): 50 s on 60 vCPUs (AMD EPYC).", "r²SCAN+rVV10 relaxation of a slab in our DFT code, 5 runs (140 to 308 atoms): 133 to 2,170 s each on 16 vCPUs (AMD EPYC, Intel Xeon).", "r²SCAN+rVV10 single point of a slab in our DFT code, 2 runs (308 atoms): 333 to 413 s each on 60 vCPUs (AMD EPYC).", "r²SCAN+rVV10 single point of a slab in our DFT code, 3 runs (140 to 168 atoms): 98 to 257 s each on 16 vCPUs (AMD EPYC, Intel Xeon)."]}